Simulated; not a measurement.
{"formula": "Y6CoS4", "space_group": "Cmcm", "property": "magnetic ordering temperature, exchange couplings and magnons", "method": {"name": "r²SCAN linear response, with a classical Monte Carlo", "program": "The DFT code and UppASD 6.0.2"}, "notes": ["The spins are turned slightly, with all the electrons free to relax, and the energy is mapped on E = −Σ J e·e over pairs of unit vectors, so a positive J favours parallel spins.", "The model leaves out anisotropy, which can hold a collinear order against a small gain.", "The Curie–Weiss temperature is much rougher than an ordering temperature, and can have the wrong sign where couplings compete.", "A coupling's neighbours are the number of such pairs that an atom of its first site has, on average.", "An element's sites are numbered as they come in the structure.", "The remaining notes are on the crystal's structure and ground state.", "r²SCAN can give a metal moments that are too large, or that the real one lacks, and can choose the wrong order."], "caution": "Some of these results are doubtful; see the notes after them.", "structure": {"cell": {"a": 3.84, "b": 12.886, "c": 20.125}, "sites": [["Y", "4a", 0, 0, 0], ["Y", "4c", 0, 0.1719, 0.25], ["Y", "8f", 0, 0.2723, 0.5898], ["Y", "8f", 0, 0.4433, 0.1668], ["Co", "4c", 0, 0.8333, 0.25], ["S", "8f", 0, 0.0859, 0.1232], ["S", "8f", 0, 0.3598, 0.0384]], "relaxed_in": "r²SCAN", "starting_structure": "a guess, made by putting other elements into another crystal's structure, and relaxing or resizing it with learned potentials"}, "values": {"curie_temperature_K": null, "mean_field_temperature_K": null, "curie_weiss_temperature_K": 354, "model_keeps_the_order": false, "magnon_bandwidth_meV": null, "mean_spins_with_what_they_induce_μB": {"Co": 1.19}, "chief_couplings": [{"pair": "Co–Co", "distance_Å": 3.84, "neighbours": 2, "J_meV": 37.2}, {"pair": "Co–Co", "distance_Å": 6.72, "neighbours": 4, "J_meV": 2.1}, {"pair": "Co–Co", "distance_Å": 7.68, "neighbours": 2, "J_meV": 4.3}, {"pair": "Co–Co", "distance_Å": 13.78, "neighbours": 4, "J_meV": -0.8}]}, "ground_state": {"method": "r²SCAN", "program": "dft", "energy_above_hull_meV_per_atom": 0, "magnetic_order": "ferromagnetic", "kind_of_order_is_decided_in_this_method": false}, "notes_on_the_results": {"notes": ["In this calculation it is a metal. The moment on Y4 (0.11 μB) counts as induced, and not as a spin. Induced moments are by Hirshfeld's partitioning.", "All of one atom's couplings add up to: Co +91.6 meV. The model fades them out between 12 and 24 Å, and each sum is of the faded ones, though the chief couplings are given whole.", "Cooled in UppASD, the model ends in a spiral with a period of about 42 Å, 1.6 meV per spin below this order. That gain is 3.3% of the cooled state's energy. In that state the Co–Co pairs at 6.72 Å that are parallel in this order have a mean cosine of +0.57, and the Co–Co pairs at 13.78 Å that are parallel in this order have a mean cosine of −0.54.", "In a classical Monte Carlo (UppASD) the cooled state orders at 164 K, against 366 K in mean field. Since that state isn't the collinear order that was calculated, neither of its temperatures is given as a value. Moments this small change their size as they turn, which the model leaves out, so the temperatures may be wrong by a factor of two or more.", "The response is on a k-mesh of 324 points, with a smearing of 0.1 eV.", "A metal's distant couplings converge slowly. In our test on 142 metals of up to 16 atoms, by the force theorem, a k-mesh 1.5 times as fine, with the couplings faded out by 36 Å, changed the mean-field temperature by a median 1%. It changed those stiffnesses and magnon speeds that we would give as values by a median 3%, and one in ten by over 14%, and it reversed the order's stability against small turns in 9 of the metals.", "The remaining notes are on the crystal's structure and ground state.", "The magnetic order is undecided, since the lowest states are too close to rank with confidence."]}, "run_times": {"this_property": ["r²SCAN single point (22 atoms, 40 k-points, spin-polarised, light settings): 15 s on 16 vCPUs (AMD EPYC).", "r²SCAN single point with exchange couplings (22 atoms, 324 k-points, spin-polarised): 30 min on 16 vCPUs (Intel Xeon).", "UppASD, classical Heisenberg Monte Carlo temperature scan with the model's ground state (2 spins and 236 couplings per cell, supercells of some thousands of spins): 3.6 min on 2 vCPUs (AMD EPYC).", "Together these used 8.3 vCPU-hours."]}}